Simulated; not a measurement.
{"series": "The cleavage of fcc Ir on (1 1 1), with H between sites", "what_changes": "the coverage", "about": "These values are gathered from the members' own records, and the series may have further members that aren't given here. A pair of members is compared in the methods that have both. The methods disagree on it if two put it in opposite orders, each by more than any stated margin, and it's otherwise too close to tell if one is within that margin. Signs are counted likewise. A percentage is null where the mean size is within the margin. Agreement between methods doesn't show that they're right.", "quantities": [{"quantity": "the change in the relaxed work of separation, in eV for each guest", "methods_and_checks": ["The work of separation is the energy to part the crystal at a cut, per unit area, and so is the sum of the two new faces' energies. The rigid one moves the two sides apart with no atom relaxed, and the traction is its slope with the opening. The relaxed work's change for each guest is the guest's energy on the new face less that in the crystal, which is the segregation energy in Rice and Wang's theory of embrittlement. A negative one weakens the crystal. The number of guests is fixed, as in a fast fracture, and every cell is neutral. r²SCAN relaxed a member in VASP 6.6.1 (a patched build), and any other functional is a single point on its structures, strained to its own lattice but for HSE06 and r²SCAN+rVV10. On the cases calculated so far, the main method passed its check against published measurements, most of them taken from abstracts or at second hand: against hydrogen's measured heats of adsorption on metals, less those of solution, the sign was right in 16 of 16. The size was off by 27% (0.19 eV) at the median of 16, and typically 1.3 times the measured one, and the order was right in 96% of the pairs whose measurements differ by over 30%."], "members": [{"member": "1.74 per nm²", "note": "A trial of moments didn't converge, so a lower magnetic state may have been missed.", "r2SCAN": -1.62, "PBEsol": -1.43, "RPBE": -1.48, "r2SCAN+rVV10": -1.61}, {"member": "3.91 per nm²", "r2SCAN": -1.65, "PBEsol": -1.45, "RPBE": -1.5, "r2SCAN+rVV10": -1.65}, {"member": "5.21 per nm²", "r2SCAN": -1.62, "PBEsol": -1.43, "RPBE": -1.48, "r2SCAN+rVV10": -1.62}, {"member": "7.82 per nm²", "r2SCAN": -1.61, "PBEsol": -1.42, "RPBE": -1.46, "r2SCAN+rVV10": -1.61}, {"member": "15.63 per nm²", "r2SCAN": -1.51, "PBEsol": -1.37, "RPBE": -1.37, "r2SCAN+rVV10": -1.53}, {"member": "31.27 per nm²", "note": "The guests by themselves part the crystal by 2.7 Å, so the work is only what is left of it. A work under about 0.02 J/m², or a traction under about 0.5 GPa, is within its error of zero.", "r2SCAN": -0.99, "PBEsol": -1.04, "RPBE": -0.87, "r2SCAN+rVV10": -1.09}], "agreement": {"margin": 0.03, "all methods": {"on_each_member's_sign": {"agree": 6, "disagree": 0}, "on_each_pair's_order": {"agree": 9, "disagree": 0, "too_close_to_tell": 6}}, "PBEsol against r2SCAN": {"on_each_member's_sign": {"agree": 6, "disagree": 0}, "on_each_pair's_order": {"agree": 9, "disagree": 0, "too_close_to_tell": 6}, "mean_difference": 0.143, "mean_absolute_difference_as_percent_of_the_mean_size": 10.7, "mean_absolute_difference_in_changes_between_members_as_percent_of_their_mean_size": 38.5}, "RPBE against r2SCAN": {"on_each_member's_sign": {"agree": 6, "disagree": 0}, "on_each_pair's_order": {"agree": 10, "disagree": 0, "too_close_to_tell": 5}, "mean_difference": 0.14, "mean_absolute_difference_as_percent_of_the_mean_size": 9.3, "mean_absolute_difference_in_changes_between_members_as_percent_of_their_mean_size": 4.9}, "r2SCAN+rVV10 against r2SCAN": {"on_each_member's_sign": {"agree": 6, "disagree": 0}, "on_each_pair's_order": {"agree": 10, "disagree": 0, "too_close_to_tell": 5}, "mean_difference": -0.0183, "mean_absolute_difference_as_percent_of_the_mean_size": 1.4, "mean_absolute_difference_in_changes_between_members_as_percent_of_their_mean_size": 16.8}}}, {"quantity": "the change in the peak of the rigid traction, in per cent", "methods_and_checks": ["The work of separation is the energy to part the crystal at a cut, per unit area, and so is the sum of the two new faces' energies. The rigid one moves the two sides apart with no atom relaxed, and the traction is its slope with the opening. The relaxed work's change for each guest is the guest's energy on the new face less that in the crystal, which is the segregation energy in Rice and Wang's theory of embrittlement. A negative one weakens the crystal. The number of guests is fixed, as in a fast fracture, and every cell is neutral. r²SCAN relaxed a member in VASP 6.6.1 (a patched build), and any other functional is a single point on its structures, strained to its own lattice but for HSE06 and r²SCAN+rVV10. On the cases calculated so far, the main method passed its check against published measurements, most of them taken from abstracts or at second hand: against hydrogen's measured heats of adsorption on metals, less those of solution, the sign was right in 16 of 16. The size was off by 27% (0.19 eV) at the median of 16, and typically 1.3 times the measured one, and the order was right in 96% of the pairs whose measurements differ by over 30%."], "members": [{"member": "1.74 per nm²", "note": "A trial of moments didn't converge, so a lower magnetic state may have been missed.", "r2SCAN": -6.5, "PBEsol": -5.9, "RPBE": -6.5, "r2SCAN+rVV10": -6.1}, {"member": "3.91 per nm²", "r2SCAN": -14.5, "PBEsol": -13.3, "RPBE": -14.3, "r2SCAN+rVV10": -13.7}, {"member": "5.21 per nm²", "r2SCAN": -20.0, "PBEsol": -18.3, "RPBE": -19.7, "r2SCAN+rVV10": -19.0}, {"member": "7.82 per nm²", "r2SCAN": -28.3, "PBEsol": -26.2, "RPBE": -27.9, "r2SCAN+rVV10": -26.9}, {"member": "15.63 per nm²", "r2SCAN": -56.7, "PBEsol": -52.0, "RPBE": -54.3, "r2SCAN+rVV10": -54.0}, {"member": "31.27 per nm²", "note": "The guests by themselves part the crystal by 2.7 Å, so the work is only what is left of it. A work under about 0.02 J/m², or a traction under about 0.5 GPa, is within its error of zero.", "r2SCAN": -98.0, "PBEsol": -98.1, "RPBE": -102.5, "r2SCAN+rVV10": -94.8}], "agreement": {"margin": 1.0, "all methods": {"on_each_member's_sign": {"agree": 6, "disagree": 0}, "on_each_pair's_order": {"agree": 15, "disagree": 0}}, "PBEsol against r2SCAN": {"on_each_member's_sign": {"agree": 6, "disagree": 0}, "on_each_pair's_order": {"agree": 15, "disagree": 0}, "mean_difference": 1.7, "mean_absolute_difference_as_percent_of_the_mean_size": 4.6, "mean_absolute_difference_in_changes_between_members_as_percent_of_their_mean_size": 4.9}, "RPBE against r2SCAN": {"on_each_member's_sign": {"agree": 6, "disagree": 0}, "on_each_pair's_order": {"agree": 15, "disagree": 0}, "mean_difference": -0.2, "mean_absolute_difference_as_percent_of_the_mean_size": 3.5, "mean_absolute_difference_in_changes_between_members_as_percent_of_their_mean_size": 6.0}, "r2SCAN+rVV10 against r2SCAN": {"on_each_member's_sign": {"agree": 6, "disagree": 0}, "on_each_pair's_order": {"agree": 15, "disagree": 0}, "mean_difference": 1.58, "mean_absolute_difference_as_percent_of_the_mean_size": 4.2, "mean_absolute_difference_in_changes_between_members_as_percent_of_their_mean_size": 3.4}}}]}